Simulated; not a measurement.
{"material": "P4mm BaTiO₃(110) on I-42d ZnSiAs₂(110)", "family": "junctions of semiconductors and insulators", "design": {"substrate": "ZnSiAs2", "film": "BaTiO3", "fit": 1}, "method": "One abrupt interface between two stoichiometric slabs in vacuum, at 0 K, with the film strained to the substrate. Indices are on the axes of each space group's standard setting. Each crystal was relaxed beforehand in r²SCAN+rVV10 in VASP. The learned potential PET-MAD ranked its faces and endings, and with D3 chose the arrangement, and but for magnetic metals and some other magnets set the film's thinning and inner displacements and each slab's far face, which DFT holds as they are. r²SCAN+rVV10 in our DFT code (PAW, 480 eV, dipole correction) relaxed up to 6 Å on each side of the interface, and the same atoms of each slab alone, for up to three pairs of endings. The values are those of the pair with the highest work of separation less the cost of its two cuts, which is the potential's less what the bare slabs gain in DFT. Band edges are those of the unstrained bulk crystals in HSE06, plus any spin–orbit shift from r²SCAN in VASP, lined up by the atoms' potentials in each slab's middle, and followed to the interface along any field there.", "check_against_measurements": {"summary": "The valence offsets were compared with published measurements on 103 pairs, whatever face was measured, and the conduction offsets on 40, many of them derived from measured gaps. They were 0.91 and 0.93 eV off (root mean square). Half of the valence offsets were within 0.38 eV, but 19 missed by over 1 eV, and the worst by 3.9 eV. Sorted afterwards, those with a face that is said to be made neutral by a partly filled plane, or with a warning of a field, did no better than predicting no change, and those with a gap of over 6 eV were about 1.2 eV off. The work and the dipole are unchecked. About a fifth of the library was added after this comparison: most of its magnets, ordered alloys and semimetals, every crystal of over 24 atoms, and those with Pr, Nd or a noble gas.", "properties": {"valence offset": {"bar": "missed, with a mean error in a change of 0.92 eV, against a bar of 0.35 and 1.76 for predicting no change", "least_change_taken_as_resolved": "0.95 eV"}, "conduction offset": {"bar": "missed, with a mean error in a change of 0.70 eV, against a bar of 0.35 and 1.42 for predicting no change", "least_change_taken_as_resolved": "0.95 eV"}}}, "known_limit": "Our DFT code often warns that a k-mesh, which is shifted off Γ, lacks the crystal's symmetry. For 107 bulk crystals with that warning, the HSE06 gaps were within 0.1 eV of VASP's. Its effect on the slabs is untested.", "warnings": ["Nothing tests how far the two crystals would react in time, or whether this interface could be grown. Other faces, endings or oxygen contents can give very different values."], "caution": "Some of these results are doubtful; see the notes after them.", "substrate": {"formula": "ZnSiAs2", "space_group": "I-42d", "lattice_lengths_A": [5.592, 5.592, 10.902], "face": "(110)", "cells_in_the_ending": 1, "outer_planes_before_relaxing": "ZnSiAs₂, ZnSiAs₂ at 2.0 Å", "on_the_relaxed_bare_face": "each element's outermost atom lies at a depth of 0.0 Å for As, 0.8 Å for Zn and 0.9 Å for Si", "hse06_gap_eV": 1.69, "r2scan_rvv10_gap_without_spin_orbit_coupling_eV": 1.37, "spin_orbit_coupling_included": true, "bare_ionisation_energy_eV": 5.37, "bare_electron_affinity_eV": 3.68}, "film": {"formula": "BaTiO3", "space_group": "P4mm", "lattice_lengths_A": [3.976, 3.976, 4.038], "face": "(110)", "cells_in_the_ending": 1, "outer_planes_before_relaxing": "O, BaTiO at 1.4 Å, O₂ at 2.8 Å (the cut goes through a plane of O₂, and leaves it partly filled, with O)", "on_the_relaxed_bare_face": "each element's outermost atom lies at a depth of 0.0 Å for O, 1.0 Å for Ba and 1.3 Å for Ti", "note": "The lattice lengths are the unstrained crystal's, and the bare levels the strained film's.", "hse06_gap_eV": 3.28, "r2scan_rvv10_gap_without_spin_orbit_coupling_eV": 2.21, "spin_orbit_coupling_included": true, "bare_ionisation_energy_eV": 7.05, "bare_electron_affinity_eV": 3.77}, "fit": "2 cells of BaTiO₃(110) on 1 of ZnSiAs₂(110), with [1-1-1] along [1-11], in 43.1 Å² and 118 atoms; the film is strained by −2.1% and −3.1% in the plane and +1.9% along its normal", "values": {"valence_offset_eV": -3.38, "conduction_offset_eV": -1.78, "work_of_separation_J_per_m2": 1.35, "shortest_distance_across_A": 1.69, "interface_dipole_eV": -1.69, "alignment": "a broken gap (type III), with the lower conduction edge in BaTiO₃ and the higher valence edge in ZnSiAs₂"}, "standard_errors": {"valence_offset_eV": 0.2, "conduction_offset_eV": 0.2, "interface_dipole_eV": 0.2}, "definitions": {"valence_offset_eV": "The film's valence edge less the substrate's.", "conduction_offset_eV": "The film's conduction edge less the substrate's.", "work_of_separation_J_per_m2": "The energy to part the interface into two relaxed slabs, with the film still strained.", "shortest_distance_across_A": "The shortest distance between an atom of the substrate and one of the film.", "interface_dipole_eV": "How far joining raises the film's levels against the substrate's, from where a common vacuum level puts them.", "standard_errors": "Rough allowances for tied endings, a field in a slab, charge in r²SCAN's bands or a semimetal's gap on the k-mesh. They aren't statistical, and leave out the method's own error."}, "search": ["the learned potential PET-MAD, with D3's dispersion, relaxed 32 placings, and has a work of separation of 1.51 J/m² for this one", "ZnSiAs₂ ends, before relaxing and in one cell of its face, in ZnSiAs₂, ZnSiAs₂ at 2.0 Å", "BaTiO₃ ends, before relaxing and in one cell of its face, in O, BaTiO at 1.4 Å, O₂ at 2.8 Å (the cut goes through a plane of O₂, and leaves it partly filled, with O)"], "other_endings": [], "bonding": "shortest distance across 1.69 Å (O–Si, the film's atom first); contacts within 1.17 times their covalent radii and 0.7 Å of both atoms' shortest: O–Si 2.3 per nm² at 1.69 Å, O–Zn 2.3 per nm² at 2.04 Å, Ba–As 4.6 per nm² at 3.20–3.28 Å", "structure": {"cell_A": [[6.734, 0.0, 0.0], [-2.091, 6.401, 0.0], [0.0, 0.0, 57.6]], "symbols": "As Zn Si As As Zn Si As As Zn Si As As Zn Si As As Zn Si As As Zn Si As As Zn Si As As Zn Si As As Zn Si As As Zn Si As As Zn Si As As Zn Si As O Ba Ti O O O Ba Ti O O O Ba Ti O O O Ba Ti O O O Ba Ti O O O Ba Ti O O O Ba Ti O O O Ba Ti O O O Ba Ti O O O Ba Ti O O O Ba Ti O O O Ba Ti O O O Ba Ti O O O Ba Ti O O", "substrate_atoms": 48, "positions_from_the_learned_potential_A": [[1.37, 3.94, 7.07], [-0.71, 3.01, 7.87], [1.56, 6.02, 7.89], [5.73, 0.6, 7.37], [2.27, 0.79, 9.36], [2.26, 3.27, 9.31], [-2.06, 6.39, 9.4], [4.59, 4.02, 9.51], [5.69, 0.82, 11.36], [3.38, 0.01, 11.42], [5.69, 3.18, 11.42], [1.19, 3.96, 11.43], [4.56, 3.96, 13.33], [6.73, 0.0, 13.38], [2.32, 3.2, 13.38], [2.29, 0.84, 13.43], [1.25, 4.04, 15.31], [5.69, 3.2, 15.36], [3.37, 0.0, 15.36], [5.6, 0.76, 15.41], [2.23, 0.76, 17.29], [2.32, 3.2, 17.34], [6.73, 0.0, 17.34], [4.61, 4.04, 17.39], [5.66, 0.84, 19.26], [3.37, 0.0, 19.31], [5.69, 3.2, 19.31], [1.19, 3.96, 19.36], [4.56, 3.96, 21.24], [6.73, 0.0, 21.29], [2.32, 3.2, 21.29], [2.29, 0.84, 21.34], [1.25, 4.04, 23.22], [5.69, 3.2, 23.27], [3.37, 0.0, 23.27], [5.6, 0.76, 23.32], [2.23, 0.77, 25.17], [2.31, 3.22, 25.29], [4.64, 6.4, 25.25], [4.61, 4.03, 25.26], [5.62, 0.83, 27.15], [1.23, 6.4, 27.2], [5.69, 3.2, 27.21], [1.19, 3.97, 27.31], [4.59, 3.91, 29.14], [0.11, 0.01, 29.08], [2.36, 3.05, 29.18], [2.41, 0.76, 29.24], [5.96, 0.51, 50.53], [-0.7, 2.88, 49.52], [-1.91, 6.2, 49.24], [3.94, 4.43, 49.34], [-0.55, 5.24, 47.97], [6.02, 0.47, 47.84], [1.48, 1.29, 46.44], [4.76, 1.3, 46.49], [1.65, 6.11, 46.49], [6.0, 0.49, 45.03], [-0.62, 5.29, 45.06], [-0.74, 2.88, 43.61], [-1.86, 6.08, 43.61], [3.87, 4.51, 43.61], [-0.62, 5.29, 42.17], [6.0, 0.49, 42.2], [1.46, 1.28, 40.75], [4.76, 1.28, 40.74], [1.66, 6.11, 40.75], [6.0, 0.49, 39.3], [-0.62, 5.29, 39.33], [-0.74, 2.88, 37.88], [-1.86, 6.08, 37.88], [3.87, 4.51, 37.88], [-0.64, 5.29, 36.39], [5.99, 0.49, 36.44], [1.49, 1.27, 35.06], [4.8, 1.27, 35.04], [1.65, 6.11, 35.0], [6.01, 0.46, 33.63], [-0.52, 5.24, 33.5], [-0.65, 2.86, 31.92], [-1.87, 6.12, 32.3], [3.93, 4.44, 32.24], [6.07, 0.44, 30.89], [1.55, 3.71, 50.53], [1.62, 6.08, 49.52], [2.5, 2.99, 49.24], [1.62, 1.22, 49.34], [3.87, 2.03, 47.97], [1.6, 3.67, 47.84], [3.8, 4.49, 46.44], [0.34, 4.5, 46.49], [-0.68, 2.91, 46.49], [1.59, 3.69, 45.03], [3.79, 2.09, 45.06], [1.58, 6.08, 43.61], [2.56, 2.88, 43.61], [1.54, 1.31, 43.61], [3.79, 2.09, 42.17], [1.59, 3.69, 42.2], [3.79, 4.48, 40.75], [0.35, 4.48, 40.74], [-0.66, 2.91, 40.75], [1.59, 3.69, 39.3], [3.79, 2.09, 39.33], [1.58, 6.08, 37.88], [2.56, 2.88, 37.88], [1.54, 1.31, 37.88], [3.78, 2.09, 36.39], [1.58, 3.69, 36.44], [3.81, 4.47, 35.05], [0.36, 4.49, 35.01], [-0.67, 2.9, 34.99], [1.61, 3.68, 33.56], [3.88, 2.03, 33.47], [1.66, 6.03, 31.94], [2.61, 2.87, 32.34], [1.59, 1.28, 32.28], [1.79, 3.58, 30.68]], "relaxed_positions_A": [[1.37, 3.94, 7.07], [-0.71, 3.01, 7.87], [1.56, 6.02, 7.89], [5.73, 0.6, 7.37], [2.27, 0.79, 9.36], [2.26, 3.27, 9.31], [-2.06, 6.39, 9.4], [4.59, 4.02, 9.51], [5.69, 0.82, 11.36], [3.38, 0.01, 11.42], [5.69, 3.18, 11.42], [1.19, 3.96, 11.43], [4.56, 3.96, 13.33], [6.73, 0.0, 13.38], [2.32, 3.2, 13.38], [2.29, 0.84, 13.43], [1.25, 4.04, 15.31], [5.69, 3.2, 15.36], [3.37, 0.0, 15.36], [5.6, 0.76, 15.41], [2.23, 0.76, 17.29], [2.32, 3.2, 17.34], [6.73, 0.0, 17.34], [4.61, 4.04, 17.39], [5.66, 0.84, 19.26], [3.37, 0.0, 19.31], [5.69, 3.2, 19.31], [1.19, 3.96, 19.36], [4.56, 3.96, 21.24], [6.73, 0.0, 21.29], [2.32, 3.2, 21.29], [2.29, 0.84, 21.34], [1.25, 4.04, 23.22], [5.69, 3.2, 23.27], [3.37, 0.0, 23.27], [5.6, 0.76, 23.32], [2.23, 0.77, 25.18], [2.31, 3.22, 25.28], [4.65, 6.4, 25.25], [4.61, 4.04, 25.27], [5.65, 0.84, 27.16], [1.25, 6.42, 27.21], [5.68, 3.21, 27.21], [1.18, 3.98, 27.31], [4.58, 3.89, 29.16], [0.13, -0.02, 29.1], [2.34, 3.08, 29.18], [2.43, 0.79, 29.27], [5.96, 0.5, 50.52], [-0.7, 2.88, 49.51], [-1.92, 6.19, 49.23], [3.93, 4.42, 49.33], [-0.55, 5.23, 47.96], [6.01, 0.46, 47.83], [1.47, 1.28, 46.43], [4.75, 1.29, 46.48], [1.64, 6.1, 46.48], [6.0, 0.49, 45.02], [-0.62, 5.28, 45.05], [-0.75, 2.88, 43.6], [-1.86, 6.07, 43.6], [3.86, 4.51, 43.6], [-0.62, 5.29, 42.16], [6.0, 0.48, 42.19], [1.46, 1.28, 40.74], [4.76, 1.27, 40.73], [1.66, 6.11, 40.74], [6.0, 0.49, 39.29], [-0.62, 5.28, 39.32], [-0.75, 2.88, 37.87], [-1.86, 6.07, 37.87], [3.86, 4.51, 37.87], [-0.64, 5.29, 36.39], [5.98, 0.49, 36.45], [1.48, 1.28, 35.04], [4.8, 1.27, 35.03], [1.64, 6.1, 35.0], [6.01, 0.46, 33.65], [-0.53, 5.23, 33.5], [-0.66, 2.87, 31.9], [-1.89, 6.13, 32.29], [3.91, 4.45, 32.26], [6.04, 0.45, 30.9], [1.55, 3.7, 50.52], [1.62, 6.08, 49.51], [2.5, 2.99, 49.23], [1.61, 1.22, 49.33], [3.86, 2.03, 47.96], [1.6, 3.66, 47.83], [3.79, 4.48, 46.43], [0.34, 4.5, 46.48], [-0.68, 2.9, 46.48], [1.58, 3.69, 45.02], [3.79, 2.08, 45.05], [1.58, 6.08, 43.6], [2.55, 2.87, 43.6], [1.54, 1.31, 43.6], [3.79, 2.09, 42.16], [1.58, 3.68, 42.19], [3.78, 4.48, 40.74], [0.35, 4.47, 40.73], [-0.67, 2.91, 40.74], [1.58, 3.69, 39.29], [3.79, 2.08, 39.32], [1.58, 6.08, 37.87], [2.55, 2.87, 37.87], [1.54, 1.31, 37.87], [3.77, 2.09, 36.39], [1.58, 3.68, 36.44], [3.8, 4.47, 35.03], [0.36, 4.49, 35.0], [-0.68, 2.9, 35.0], [1.6, 3.67, 33.56], [3.88, 2.03, 33.46], [1.64, 6.03, 31.95], [2.6, 2.87, 32.32], [1.56, 1.28, 32.3], [1.77, 3.59, 30.68]], "largest_force_eV_per_A": 0.028}, "notes_on_the_results": {"warnings": ["The slab of BaTiO₃ carries a field, by which its levels are put 0.26 eV lower at the interface than in its middle. The values are less sure for that.", "In the slab of BaTiO₃, the elements' potentials have shifted from the bulk's by amounts that differ by 0.28 eV, and their mean places its edges.", "BaTiO₃'s bare levels, and so the dipole, are those of its partly filled plane, and may be far from a real surface's. So may the line-up, where the crystals hardly bond.", "In r²SCAN's narrower gaps the two crystals' bands overlap, so charge that passes between them may make the offsets too small."]}, "run_times": ["structure search with the learned potential PET-MAD and D3 (118 atoms): 352 s on 16 vCPUs (AMD EPYC).", "r²SCAN+rVV10 potentials and edges of a bulk crystal in our DFT code, 2 runs (5 to 8 atoms): 7 to 8 s each on 16 vCPUs (AMD EPYC, Intel Xeon).", "HSE06 band edges of a bulk crystal in our DFT code, 2 runs (5 to 8 atoms): 14 to 18 s each on 16 vCPUs (Intel Xeon).", "r²SCAN+rVV10 relaxation of a slab in our DFT code, 3 runs (48 to 118 atoms): 76 to 901 s each on 16 vCPUs (AMD EPYC, Intel Xeon).", "r²SCAN+rVV10 single point of a slab in our DFT code, 3 runs (48 to 118 atoms): 55 to 328 s each on 16 vCPUs (AMD EPYC)."]}